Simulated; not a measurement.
{"formula": "Sr12Cu6In", "space_group": "Im-3", "property": "plasma frequency and Fermi velocity", "method": {"name": "r²SCAN", "program": "The DFT code and BoltzTraP2 26.3.1", "known_error": "In our tests on 28 metals, its plasma frequencies missed the measured ones by 13% in the median and were mostly too high, most of all in the magnets Fe and FeSn, at 1.7 and 2.6 times the measured."}, "notes": ["BoltzTraP2 interpolated the bands from 340 irreducible k-points. The sums over the Fermi surface are at 300 K, without spin–orbit coupling. The plasma frequency is Drude's, unscreened. All electrons are taken to have one mean free path λ, which isn't calculated. Correlations that make electrons heavier are left out."], "values": {"plasma_frequency_eV": 1.9, "rms_fermi_velocity_1e5_m_per_s": 2.56, "resistivity_times_mean_free_path_1e-16_ohm_m2": 37.1}, "structure": {"cell": {"a": 11.021}, "sites": [["Sr", "24g", 0, 0.1816, 0.3023], ["Cu", "12e", 0.1085, 0, 0.5], ["In", "2a", 0, 0, 0]], "relaxed_in": "r²SCAN", "starting_structure": "a guess, made by putting other elements into a known structure and scaling its cell"}, "ground_state": {"method": "r²SCAN", "program": "dft", "energy_above_hull_meV_per_atom": 66, "magnetic_order": "none"}, "notes_on_the_results": {"notes": ["On their own k-mesh, these sums have 0.75 states per eV and atom at the Fermi level."]}, "run_times": {"this_property": ["r²SCAN single point with band energies, 9 runs (19 atoms, 4×4×4 k-mesh): from 14 s (bands at 24 k-points) to 2.2 min (bands at 320 k-points) on 16 vCPUs, summing to 12 min.", "BoltzTraP2, band interpolation and Boltzmann transport, 5 runs (19 atoms, 12 bands): from 3 s (57 irreducible k-points) to 4 s (340 irreducible k-points) on 4 vCPUs (AMD EPYC), summing to 18 s.", "Together these used 3.3 vCPU-hours."]}}